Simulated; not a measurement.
{"formula": "Sc(TeO3)Cl", "space_group": "Pnma", "property": "Bader charges", "method": {"name": "r²SCAN, with Bader's analysis of the density", "program": "our DFT code", "known_error": "In our tests on over 100 crystals, our DFT code's and VASP's mean charges of an element differed by 0.01 e in the median, and by about 0.3 e at most, in perchlorates, where our DFT code's match a calculation with all the electrons."}, "notes": ["A Bader charge is not an oxidation state: in a salt it's usually smaller, and in an alloy it also counts how the atoms share the space.", "Our own script averages the atoms' charges, and gives any maximum of the density on a bond between two like atoms of a non-metal or metalloid to those atoms.", "The values leave out spin–orbit coupling.", "The remaining notes are on the crystal's structure and ground state.", "The gap in r²SCAN is typically 20 to 30% too narrow, by our tests."], "structure": {"cell": {"a": 7.297, "b": 6.53, "c": 8.728}, "sites": [["Sc", "4c", 0.082, 0.25, 0.032], ["Te", "4c", 0.1836, 0.25, 0.6341], ["Cl", "4c", 0.4209, 0.25, 0.1958], ["O", "4c", 0.2378, 0.25, 0.8412], ["O", "8d", 0.1359, 0.5605, 0.0707]], "relaxed_in": "r²SCAN", "starting_structure": "a guess, made by putting other elements into another crystal's structure, and relaxing or resizing it with learned potentials"}, "values": {"mean_charges_e": {"Sc": 2.15, "Te": 2.4, "Cl": -0.76, "O": -1.26}, "mean_basin_volumes_Å3": {"Sc": 8.8, "Te": 20.0, "Cl": 30.6, "O": 14.9}}, "ground_state": {"method": "r²SCAN", "program": "our DFT code", "energy_above_hull_meV_per_atom": 0, "magnetic_order": "none"}, "run_times": {"this_property": ["Our DFT code, r²SCAN single point with Bader charges (24 atoms, 96 k-points): 15 s on 16 vCPUs (Intel Xeon)."]}}